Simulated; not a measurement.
{"formula": "Mg2Ni3Rh", "space_group": "P6_3/mmc", "property": "orbital make-up of the electronic states", "method": {"name": "r²SCAN, with Löwdin's projections of the states", "program": "our DFT code", "known_error": "In our tests on 61 crystals, our DFT code and VASP agreed within 0.05 eV on a centre and 1 point on a share nine times in ten, but another choice of orbitals often changes a share by 10 to 60% of itself, and typically moves a centre by 0.1 eV, or by 0.3 for an early metal's d and 0.7 for a metal's p."}, "notes": ["Our DFT code projects the states on free atoms' orbitals, made orthogonal by Löwdin's method, and our own script averages over energy, so counts and shares are approximate.", "A shell's centre is the mean energy of the middle 80% of its filled states, over all its element's atoms, and its marks are the means around their 10% and 90% points. Its count includes its share of the bonds, so a formally empty shell has one too.", "Energies are from the Fermi level, and states are counted down to −12 eV. A shell may have gaps between its marks, so its centre is a mean and needn't be a level. Weight in a distant band can pull a mark far out, and the centre too.", "Densities of states are of both spins, and are converged to about 5%, except beside narrow peaks and in dips. Those at the Fermi level are averaged over about 0.1 eV, so beside a steep edge they take in its tail.", "The rest of the states lies in shells that aren't named, such as most elements' outer s, or in no orbital, as between the atoms. Most metals' empty p shells aren't projected on, so their neighbours' counts and shares take in part of that weight."], "caution": "The crystal's structure or ground state is in some doubt; see the notes after the results.", "structure": {"cell": {"a": 4.785, "c": 8.16}, "sites": [["Mg", "4f", "1/3", "2/3", 0.0647], ["Ni", "6h", 0.8285, 0.657, 0.25], ["Rh", "2a", 0, 0, 0]], "relaxed_in": "r²SCAN", "starting_structure": "a guess, made by putting other elements into another crystal's structure, and relaxing or resizing it with learned potentials"}, "values": {"filled_shells": {"Ni 3d": {"electrons_per_atom": 8.9, "centre_eV": -2.02, "lower_mark_eV": -3.7, "upper_mark_eV": -0.6}, "Rh 4d": {"electrons_per_atom": 8.7, "centre_eV": -2.9, "lower_mark_eV": -4.6, "upper_mark_eV": -0.8}}, "states_at_the_fermi_level_per_eV_per_atom": 0.5, "mean_states_per_eV_per_atom_in_ranges_from_the_fermi_level": {"−1.5 to 0 eV": 1.41, "−0.3 to 0 eV": 0.55, "0 to 0.3 eV": 0.74, "0 to 1.5 eV": 0.54}, "shares_at_the_fermi_level_percent": {"Ni 3d": 62, "Rh 4d": 19, "the rest": 19}, "states_at_the_fermi_level_per_eV_per_atom_of_its_element": {"Ni 3d": 0.62, "Rh 4d": 0.56}}, "ground_state": {"method": "r²SCAN", "program": "our DFT code", "energy_above_hull_meV_per_atom": 0, "magnetic_order": "ferromagnetic"}, "notes_on_the_results": {"notes": ["Within 1.5 eV of the Fermi level the density of states, per eV and atom and averaged over about 0.1 eV, is highest (1.94) at −1.15 eV. Within 1.5 eV of the Fermi level it is lowest (0.42) at +0.75 eV.", "The remaining notes are on the crystal's structure and ground state.", "Learned potentials relaxed some other structures of this formula and put them higher, and DFT didn't calculate them, so one may still be lower.", "DFT often gives a metal weak moments that the real one lacks, so this one's may not be real."]}, "run_times": {"this_property": ["Our DFT code, r²SCAN single point with density of states (12 atoms, 405 k-points, 2,048-point k-mesh for the density of states, spin-polarised): 31 s on 16 vCPUs (AMD EPYC)."]}}